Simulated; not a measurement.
{"reaction": "ScBr3 + HCl → ScBr2Cl + HBr", "what": "Protolysis in the gas: the Cl of HCl takes the place of Br on Sc, and that leaves with its H.", "about": "One reaction of two uncharged molecules in the gas. The first is a precursor for atomic layer or chemical vapour deposition, a fragment of one or the product of its earlier exchanges, and the other a co-reactant, etchant, by-product or radical that it may meet. Such reactions run where doses overlap, and are only analogues of those on a surface. The reaction was listed by rule, so the same pair may react faster in another way, and its molecules may never have been made. Each is taken as a monomer, though some, such as BH3 and many of Al's, dimerise. Formulas show which atoms are joined, and no multiple bonds.", "method": {"program": "PySCF 2.15.1, in Gaussian basis sets with density fitting. Elements beyond Kr have scalar-relativistic core potentials, and lighter ones no relativity.", "search": "The learned potential OrbMol-v2 searched each molecule's shapes, conformers and spins. It sought the path from random guesses with the bonds half made, and by drawing the free molecules together, and followed each saddle down on both sides. Isomers of one complex are taken to interconvert freely.", "structures": "The lowest few forms of each molecule and the lowest path's saddles were relaxed in ωB97X-D3(BJ), in def2-TZVP with def2-SVP on C and H. So were that path's intermediates, and the reactants' complex and the deepest one where the potential binds them by over 34 kJ/mol, in one whole spin. That functional also gave the harmonic vibrations (by finite differences), the dipoles, the Mayer bond orders and the Hirshfeld charges, whose free atoms are spherical, spin-restricted Hartree–Fock ones.", "energies": "Single points on those structures in def2-TZVPD, with no counterpoise correction. ωB97M-V is the main method, and each molecule has the spin that is lowest in it. Open shells are unrestricted, and so is a singlet saddle, pair's complex or molecule with a partly filled d shell, where ωB97X-D3(BJ) finds that lower. Those states were tested for stability only in that functional, from which the others start. The d⁰ molecules of Cr, Ru and Os were tested too, unless a doubt says otherwise, but are taken as open shells only where all four functionals prefer that by 8 kJ/mol or more, since exact exchange favours it. Other singlet molecules are restricted and untested. r²SCAN has no exact exchange, and usually puts barriers too low. Spin–orbit coupling is left out, but for the levels of free O, OH and halogen atoms, which are from separate first-order PBE0 runs in our DFT code.", "CCSD(T)": "On restricted Hartree–Fock orbitals with a frozen core, in def2-TZVPP, plus MP2's change on going to def2-QZVPP. It isn't extrapolated to a complete basis. Transition metals' outer s and p shells, and the d shells of Ga to Br and In to I, are correlated in these valence bases with no counterpoise correction, which overbinds their saddles and complexes (by up to 26 kJ/mol, or 39%, in a few tests in MP2).", "thermal_terms": "Ideal gases at 1 bar, of rigid rotors with unscaled harmonic vibrations, each in one conformer. The entropy of modes under about 100 cm⁻¹ is damped by Grimme's formula. All the methods share these terms.", "rates": "Transition-state theory from the free reactants over each saddle, with Eckart's tunnelling. That is in series with their meeting, as hard spheres 5 Å across, and with the products' parting, by detailed balance with such a meeting (or for a single product, with its falling apart at kT/h). They're forward rates, in the limit of high pressure, with any complex in a steady state. An error of 10 kJ/mol changes one eightfold at 300 °C. The shared entropies' error can be tenfold too, and isn't in the spread."}, "known_errors": ["Against measurements on small molecules, ωB97M-V missed three of our five marks. Its reaction enthalpies are off by 7 kJ/mol on average (8%) in 27 cases with no transition metal, which passed, and by 20 (24%) in 14 with one, which missed. Its 16 rates of abstraction are off threefold on average, which passed. Its 12 other rates are off twentyfold, and their changes between like cases by 106%, which missed. The worst are its only two of transition metals: Ti(NMe2)4 with NH3 is ten million times too slow, for no known reason, and Fe(CO)4 with H2, which changes spin, 20,000 times too fast. Its 20 activation energies are off by 7 kJ/mol (42%), which missed. In that order CCSD(T), which lacks that Ti case, is off by 6%, 16%, elevenfold, eightfold and 21%. Four more cases have no calculated rate. Nearly all the rates are of silanes and germanes, and none is of Mo, W, Ru, Rh or Ir, nor of an exchange between centres, a silylation, an addition to an oxo or a transfer of O.", "In 47 random cases with a rate, most of them small, a separate search from other random starts gave one over ten times higher in 1 (2%), by 300,000 times, and over ten times lower in 2.", "DFT refines only the potential's lowest saddle for a stage, unless that fails. "], "molecules": {"ScBr3": {"spin": "singlet", "reacting_bonds": ["Sc–Br 2.41 Å, order 1.12"], "charges_e": ["Sc +0.59"], "dipole_D": 0.01, "symmetry_number": 6}, "HCl": {"spin": "singlet", "reacting_bonds": ["H–Cl 1.28 Å, order 0.99"], "dipole_D": 1.26, "symmetry_number": 1}, "ScBr2Cl": {"spin": "singlet", "reacting_bonds": ["Sc–Cl 2.26 Å, order 1.11"], "charges_e": ["Sc +0.63"], "dipole_D": 0.03, "symmetry_number": 2}, "HBr": {"spin": "singlet", "reacting_bonds": ["H–Br 1.42 Å, order 0.99"], "dipole_D": 0.95, "symmetry_number": 1}}, "reaction_enthalpy_at_298_K_kJ_mol": {"ωB97M-V": -0.3, "PW6B95-D3(BJ)": 1.1, "PBE0-D3(BJ)": 1.6, "r²SCAN-D4": 0.3, "CCSD(T)": 2.6, "range": "2.9 kJ/mol, of values near zero", "signs": "too near zero to tell"}, "of_which_zero_point_kJ_mol": -1.0, "reaction_entropy_at_298_K_J_mol_K": 11.8, "ωB97M-V_reaction_free_energy_at_1_bar_kJ_mol": {"100 °C": -4.7, "200 °C": -6.0, "300 °C": -7.4, "400 °C": -8.7}, "paths": [{"whole_spin": "singlet", "tries": 64, "path": "The lowest found. A lower one may exist.", "stages": [{"no_barrier": "On the potential the free products can fall together into the reactants' complex with no barrier. ωB97X-D3(BJ) single points at 20 places on that approach, from +0 to -83 kJ/mol over those molecules in their lowest spins, show none over 4 kJ/mol, though one between two of them wouldn't show, and that functional and basis tend to bind more than ωB97M-V does."}], "lowest_complexes_found": [{"what": "the reactants' complex", "enthalpy_over_the_free_reactants_at_298_K_kJ_mol": {"ωB97M-V": -58.4, "PW6B95-D3(BJ)": -56.7, "PBE0-D3(BJ)": -59.4, "r²SCAN-D4": -60.3, "range": "3.6 kJ/mol, 6% of their mean size", "signs": "agree"}, "entropy_at_298_K_J_mol_K": -116.5, "parting": ["Sc–Br 2.45 Å, order 1.01", "H–Cl 1.30 Å, order 0.91"], "forming": ["Sc–Cl 2.63 Å, order 0.40", "H–Br 2.76 Å, order 0.03"], "charge_on_the_first_reactants_atoms_e": -0.27}]}], "rates": {"no_saddle": "The methods enter only by the reaction's free energy, so their agreement says nothing of the rate's error.", "°C": [100, 200, 300, 400], "log10_rate_constant_cm3_per_molecule_and_s": {"ωB97M-V": [-9.5, -9.5, -9.4, -9.4], "PW6B95-D3(BJ)": [-9.6, -9.5, -9.5, -9.4], "PBE0-D3(BJ)": [-9.6, -9.5, -9.5, -9.4], "r²SCAN-D4": [-9.5, -9.5, -9.4, -9.4], "CCSD(T)": [-9.7, -9.6, -9.5, -9.5], "range": [0.2, 0.1, 0.1, 0.1]}, "ωB97M-V_log10_chance_per_collision": [-0.1, -0.1, -0.1, -0.1], "ωB97M-V_limited_at_300_°C_by": "the reactants' meeting, so this is only a ceiling, and the need to line up can make the real rate far lower"}, "run_times": ["search over shapes, conformers and spins, with the learned potential OrbMol-v2, 4 runs (2 to 4 atoms): 10 to 17 s each on 4 vCPUs (AMD EPYC, Intel Xeon).", "ωB97X-D3(BJ) relaxations and vibrations, and single points in four functionals, in PySCF, 2 runs (4 atoms): 132 to 147 s each on 8 vCPUs (AMD EPYC).", "ωB97X-D3(BJ) relaxations and vibrations, and single points in four functionals, in PySCF, 2 runs (2 atoms): 8 to 10 s each on 4 vCPUs (AMD EPYC).", "search for a reaction's path, with the learned potential OrbMol-v2 (6 atoms): 72 s on 16 vCPUs (Intel Xeon).", "ωB97X-D3(BJ) single points along a path, in PySCF (6 atoms): 218 s on 8 vCPUs (AMD EPYC).", "ωB97X-D3(BJ) relaxation of a complex, its vibrations, and single points in four functionals, in PySCF (6 atoms): 344 s on 8 vCPUs (AMD EPYC).", "CCSD(T) in a triple-zeta basis, and MP2 in that and a quadruple-zeta one, in PySCF, 2 runs (4 atoms): 346 to 364 s each on 8 vCPUs (AMD EPYC).", "CCSD(T) in a triple-zeta basis, and MP2 in that and a quadruple-zeta one, in PySCF, 2 runs (2 atoms): 4 to 6 s each on 4 vCPUs (AMD EPYC)."]}